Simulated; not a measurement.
{"step": "cyclo[C(CH2CH3)CH2CH2CH2CH2CH2]* → cyclo[C(CH2CH3)CH2CH2CH2CH2CH]* + H*", "face": "Ru(10-11)", "method": "r²SCAN+rVV10 single points in two plane-wave PAW programs, our DFT code and VASP 6.6.1 (at 600 eV, mostly on its GW or hard potentials, with real-space projectors and from a rough start in RPBE), on a saddle and the minima on its two sides, as rev-vdW-DF2 made them from a learned potential's path. They share the slab of 56 atoms, the k-mesh and the smearing. Both values are without spin, so that they can be compared. rev-vdW-DF2 found no moment at the saddle, though r²SCAN may have a lower, magnetic state. The minima needn't be the lowest states of the reactants and products, and a star marks what is adsorbed. This tests the programs, and says nothing of the functional's own error.", "bonded": {"before": "C to 1 Ru (×2); H to 1 Ru", "top": "C to 1 Ru (×2); H to 1 Ru", "after": "H to 1 Ru; C to 1 Ru (×2); H to 2 Ru"}, "top_above_the_minimum_before_it_eV": {"our DFT code": 0.01, "VASP": 0.011, "difference": "0.001 eV, of values near zero"}, "top_above_the_minimum_after_it_eV": {"our DFT code": 0.558, "VASP": 0.559, "difference": "0.001 eV, 0.2% of their mean size"}, "run_times": ["r²SCAN+rVV10 single point on a slab in our DFT code, with a search for lower electronic states, 3 runs (79 atoms): 149 to 381 s each on 16 vCPUs (AMD EPYC, Intel Xeon)."]}